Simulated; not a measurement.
{"material": "R-3 YI₃(0001) on P2₁/c LaVO₄(001)", "family": "junctions of semiconductors and insulators", "design": {"substrate": "LaVO4", "film": "YI3", "fit": 1}, "method": "One abrupt interface between two stoichiometric slabs in vacuum, at 0 K, with the film strained to the substrate. Indices are on the axes of each space group's standard setting. Each crystal was relaxed beforehand in r²SCAN+rVV10 in VASP. The learned potential PET-MAD ranked its faces and endings, and with D3 chose the arrangement, and but for magnetic metals and some other magnets set the film's thinning and inner displacements and each slab's far face, which DFT holds as they are. r²SCAN+rVV10 in our DFT code (PAW, 480 eV, dipole correction) relaxed up to 6 Å on each side of the interface, and the same atoms of each slab alone, for up to three pairs of endings. The values are those of the pair with the highest work of separation less the cost of its two cuts, which is the potential's less what the bare slabs gain in DFT. Band edges are those of the unstrained bulk crystals in HSE06, plus any spin–orbit shift from r²SCAN in VASP, lined up by the atoms' potentials in each slab's middle, and followed to the interface along any field there.", "check_against_measurements": {"summary": "The valence offsets were compared with published measurements on 103 pairs, whatever face was measured, and the conduction offsets on 40, many of them derived from measured gaps. They were 0.91 and 0.93 eV off (root mean square). Half of the valence offsets were within 0.38 eV, but 19 missed by over 1 eV, and the worst by 3.9 eV. Sorted afterwards, those with a face that is said to be made neutral by a partly filled plane, or with a warning of a field, did no better than predicting no change, and those with a gap of over 6 eV were about 1.2 eV off. The work and the dipole are unchecked. About a fifth of the library was added after this comparison: most of its magnets, ordered alloys and semimetals, every crystal of over 24 atoms, and those with Pr, Nd or a noble gas.", "properties": {"valence offset": {"bar": "missed, with a mean error in a change of 0.92 eV, against a bar of 0.35 and 1.76 for predicting no change", "least_change_taken_as_resolved": "0.95 eV"}, "conduction offset": {"bar": "missed, with a mean error in a change of 0.70 eV, against a bar of 0.35 and 1.42 for predicting no change", "least_change_taken_as_resolved": "0.95 eV"}}}, "known_limit": "Our DFT code often warns that a k-mesh, which is shifted off Γ, lacks the crystal's symmetry. For 107 bulk crystals with that warning, the HSE06 gaps were within 0.1 eV of VASP's. Its effect on the slabs is untested.", "warnings": ["Nothing tests how far the two crystals would react in time, or whether this interface could be grown. Other faces, endings or oxygen contents can give very different values."], "substrate": {"formula": "LaVO4", "space_group": "P2_1/c", "lattice_lengths_A": [6.707, 7.258, 8.361], "face": "(001)", "cells_in_the_ending": 1, "outer_planes_before_relaxing": "O, O₂ at 0.7 Å, LaV at 1.3 Å, LaO₂ at 1.6 Å", "on_the_relaxed_bare_face": "each element's outermost atom lies at a depth of 0.0 Å for O, 1.0 Å for V and 1.4 Å for La", "hse06_gap_eV": 5.12, "r2scan_rvv10_gap_without_spin_orbit_coupling_eV": 3.9, "spin_orbit_coupling_included": true, "bare_ionisation_energy_eV": 8.5, "bare_electron_affinity_eV": 3.38}, "film": {"formula": "YI3", "space_group": "R-3", "lattice_lengths_A": [7.508, 7.508, 20.867], "face": "(0001)", "cells_in_the_ending": 1, "outer_planes_before_relaxing": "I₃, Y₂ at 1.8 Å", "on_the_relaxed_bare_face": "each element's outermost atom lies at a depth of 0.0 Å for I and 1.8 Å for Y", "note": "The lattice lengths are the unstrained crystal's, and the bare levels the strained film's.", "hse06_gap_eV": 3.38, "r2scan_rvv10_gap_without_spin_orbit_coupling_eV": 3.11, "spin_orbit_coupling_included": true, "bare_ionisation_energy_eV": 6.67, "bare_electron_affinity_eV": 3.29}, "fit": "2 cells of YI₃(0001) on 2 of LaVO₄(001), with [1-210] along [010], in 97.4 Å² and 192 atoms; the film is strained by +3.2% and −3.3% in the plane and +0.4% along its normal", "values": {"valence_offset_eV": 1.57, "conduction_offset_eV": -0.17, "work_of_separation_J_per_m2": 0.24, "shortest_distance_across_A": 3.15, "interface_dipole_eV": -0.25, "alignment": "straddling (type I), with the lower conduction edge in YI₃ and the higher valence edge in YI₃"}, "standard_errors": {}, "definitions": {"valence_offset_eV": "The film's valence edge less the substrate's.", "conduction_offset_eV": "The film's conduction edge less the substrate's.", "work_of_separation_J_per_m2": "The energy to part the interface into two relaxed slabs, with the film still strained.", "shortest_distance_across_A": "The shortest distance between an atom of the substrate and one of the film.", "interface_dipole_eV": "How far joining raises the film's levels against the substrate's, from where a common vacuum level puts them."}, "search": ["the learned potential PET-MAD, with D3's dispersion, relaxed 32 placings, and has a work of separation of 0.22 J/m² for this one", "LaVO₄ ends, before relaxing and in one cell of its face, in O, O₂ at 0.7 Å, LaV at 1.3 Å, LaO₂ at 1.6 Å", "YI₃ ends, before relaxing and in one cell of its face, in I₃, Y₂ at 1.8 Å"], "other_endings": [], "bonding": "shortest distance across 3.15 Å (I–O, the film's atom first); contacts within 1.17 times their covalent radii and 0.7 Å of both atoms' shortest: I–La 1.0 per nm² at 4.00 Å", "structure": {"cell_A": [[0.0, 7.258, 0.0], [-13.414, 0.0, 0.0], [0.0, 0.0, 53.76]], "symbols": "O O O V La O O La V O O O O O O V La O O La V O O O O O O V La O O La V O O O O O O V La O O La V O O O O O O V La O O La V O O O O O O V La O O La V O O O O O O V La O O La V O O O O O O V La O O La V O O O O O O V La O O La V O O O O O O V La O O La V O O O O O O V La O O La V O O O O O O V La O O La V O O O I I I Y Y I I I I I I Y Y I I I I I I Y Y I I I I I I Y Y I I I I I I Y Y I I I I I I Y Y I I I", "substrate_atoms": 144, "positions_from_the_learned_potential_A": [[-2.91, 4.62, 6.99], [-5.26, 6.18, 7.66], [-3.35, 1.46, 7.58], [-4.22, 4.87, 8.02], [-0.95, 4.83, 8.4], [-1.07, 7.22, 8.44], [-5.41, 3.58, 8.21], [-5.51, 1.17, 8.75], [-2.25, 1.19, 8.78], [-3.29, 5.19, 9.44], [-1.23, 2.53, 9.18], [-3.27, 0.88, 10.12], [-5.64, 6.58, 10.4], [-0.97, 4.8, 10.93], [-5.83, 2.12, 10.98], [-0.03, 6.09, 11.58], [-3.42, 6.14, 11.67], [-3.57, 3.65, 11.91], [-1.18, 0.03, 11.99], [-1.37, 2.5, 12.07], [-4.74, 2.45, 12.26], [-5.66, 5.65, 12.8], [-3.81, 1.13, 12.82], [-5.84, 2.86, 13.48], [-1.41, 4.4, 13.7], [-3.44, 6.13, 14.36], [-1.6, 1.61, 14.39], [-2.49, 4.83, 14.94], [-5.88, 4.77, 15.1], [-6.05, 7.24, 15.25], [-3.65, 3.61, 15.33], [-3.82, 1.14, 15.47], [-0.5, 1.2, 15.63], [-1.4, 5.23, 16.19], [-6.26, 2.5, 16.21], [-1.58, 0.77, 16.87], [-3.86, 6.49, 17.09], [-5.89, 4.76, 17.75], [-4.04, 2.02, 17.77], [-4.94, 6.06, 18.33], [-1.62, 6.12, 18.49], [-1.79, 3.65, 18.64], [-6.1, 0.02, 18.71], [-6.26, 2.49, 18.86], [-2.95, 2.43, 19.02], [-3.84, 5.65, 19.58], [-2.0, 1.13, 19.6], [-4.02, 2.86, 20.26], [-6.31, 4.4, 20.48], [-1.63, 6.13, 21.14], [-6.49, 1.61, 21.16], [-0.69, 4.81, 21.71], [-4.06, 4.77, 21.89], [-4.26, 7.24, 21.98], [-1.85, 3.6, 22.06], [-2.02, 1.11, 22.27], [-5.42, 1.18, 22.39], [-6.3, 5.17, 22.97], [-4.5, 2.49, 23.04], [-6.52, 0.68, 23.57], [-2.19, 6.33, 23.84], [-4.21, 4.71, 24.87], [-2.21, 2.01, 24.48], [-3.19, 6.07, 25.21], [-6.63, 6.1, 25.22], [-6.77, 3.67, 25.66], [-4.38, 0.03, 25.53], [-4.53, 2.41, 25.57], [-1.23, 2.37, 25.86], [-2.07, 5.86, 26.41], [-0.15, 1.11, 26.27], [-2.5, 2.62, 26.94], [-9.62, 4.62, 6.99], [-11.97, 6.18, 7.66], [-10.06, 1.46, 7.58], [-10.93, 4.87, 8.02], [-7.66, 4.83, 8.4], [-7.78, 7.22, 8.44], [-12.11, 3.58, 8.21], [-12.22, 1.17, 8.75], [-8.95, 1.19, 8.78], [-9.99, 5.19, 9.44], [-7.93, 2.53, 9.18], [-9.98, 0.88, 10.12], [-12.35, 6.58, 10.4], [-7.68, 4.8, 10.93], [-12.53, 2.12, 10.98], [-6.74, 6.09, 11.58], [-10.13, 6.14, 11.67], [-10.28, 3.65, 11.91], [-7.89, 0.03, 11.99], [-8.07, 2.5, 12.07], [-11.45, 2.45, 12.26], [-12.36, 5.65, 12.8], [-10.51, 1.13, 12.82], [-12.54, 2.86, 13.48], [-8.12, 4.4, 13.7], [-10.15, 6.13, 14.36], [-8.3, 1.61, 14.39], [-9.2, 4.83, 14.94], [-12.59, 4.77, 15.1], [-12.75, 7.24, 15.25], [-10.36, 3.61, 15.33], [-10.52, 1.14, 15.47], [-7.21, 1.2, 15.63], [-8.1, 5.23, 16.19], [-12.96, 2.5, 16.21], [-8.28, 0.77, 16.87], [-10.57, 6.49, 17.09], [-12.6, 4.76, 17.75], [-10.75, 2.02, 17.77], [-11.65, 6.06, 18.33], [-8.33, 6.12, 18.49], [-8.49, 3.65, 18.64], [-12.81, 0.02, 18.71], [-12.97, 2.49, 18.86], [-9.65, 2.43, 19.02], [-10.55, 5.65, 19.58], [-8.7, 1.13, 19.6], [-10.73, 2.86, 20.26], [-13.01, 4.4, 20.48], [-8.34, 6.13, 21.14], [-13.2, 1.61, 21.16], [-7.39, 4.82, 21.71], [-10.77, 4.77, 21.89], [-10.96, 7.24, 21.98], [-8.56, 3.61, 22.06], [-8.73, 1.11, 22.27], [-12.12, 1.18, 22.39], [-13.01, 5.17, 22.97], [-11.21, 2.49, 23.04], [-13.23, 0.67, 23.56], [-8.88, 6.35, 23.84], [-10.94, 4.74, 24.83], [-8.92, 2.04, 24.49], [-9.9, 6.08, 25.19], [-13.33, 6.1, 25.21], [-0.09, 3.68, 25.63], [-11.07, 0.05, 25.52], [-11.24, 2.44, 25.59], [-7.95, 2.39, 25.88], [-8.8, 5.84, 26.4], [-6.92, 1.09, 26.28], [-9.23, 2.7, 26.94], [-9.86, 2.86, 46.77], [-7.87, 6.49, 46.77], [-5.51, 2.84, 46.72], [-10.02, 5.28, 45.0], [-7.7, 1.65, 45.0], [-7.86, 4.08, 43.23], [-9.85, 0.44, 43.22], [-5.51, 0.47, 43.28], [-7.64, 6.57, 39.8], [-5.62, 2.96, 39.81], [-3.28, 6.53, 39.77], [-7.78, 1.74, 38.05], [-5.47, 5.37, 38.03], [-5.62, 0.54, 36.27], [-7.63, 4.15, 36.26], [-9.98, 0.59, 36.3], [-5.4, 3.08, 32.89], [-3.41, 6.76, 32.95], [-7.82, 6.68, 32.79], [-5.54, 5.54, 31.17], [-3.22, 1.9, 31.13], [-3.4, 4.36, 29.42], [-5.36, 0.69, 29.34], [-7.64, 4.34, 29.37], [-3.15, 6.49, 46.77], [-1.17, 2.86, 46.77], [-12.22, 6.46, 46.72], [-3.31, 1.65, 45.0], [-0.99, 5.28, 45.0], [-1.16, 0.46, 43.23], [-3.15, 4.07, 43.22], [-12.22, 4.1, 43.28], [-0.93, 2.94, 39.8], [-12.33, 6.59, 39.81], [-9.99, 2.9, 39.77], [-1.07, 5.37, 38.05], [-12.18, 1.74, 38.03], [-12.33, 4.17, 36.27], [-0.92, 0.53, 36.26], [-3.27, 4.22, 36.3], [-12.08, 6.61, 32.79], [-10.1, 3.01, 32.77], [-0.97, 3.06, 32.78], [-12.27, 1.77, 31.03], [-9.92, 5.43, 30.99], [-10.15, 0.57, 29.24], [-12.06, 4.17, 29.16], [-1.09, 0.55, 29.48]], "relaxed_positions_A": [[-2.91, 4.62, 6.99], [-5.26, 6.18, 7.66], [-3.35, 1.46, 7.58], [-4.22, 4.87, 8.02], [-0.95, 4.83, 8.4], [-1.07, 7.22, 8.44], [-5.41, 3.58, 8.21], [-5.51, 1.17, 8.75], [-2.25, 1.19, 8.78], [-3.29, 5.19, 9.44], [-1.23, 2.53, 9.18], [-3.27, 0.88, 10.12], [-5.64, 6.58, 10.4], [-0.97, 4.8, 10.93], [-5.83, 2.12, 10.98], [-0.03, 6.09, 11.58], [-3.42, 6.14, 11.67], [-3.57, 3.65, 11.91], [-1.18, 0.03, 11.99], [-1.37, 2.5, 12.07], [-4.74, 2.45, 12.26], [-5.66, 5.65, 12.8], [-3.81, 1.13, 12.82], [-5.84, 2.86, 13.48], [-1.41, 4.4, 13.7], [-3.44, 6.13, 14.36], [-1.6, 1.61, 14.39], [-2.49, 4.83, 14.94], [-5.88, 4.77, 15.1], [-6.05, 7.24, 15.25], [-3.65, 3.61, 15.33], [-3.82, 1.14, 15.47], [-0.5, 1.2, 15.63], [-1.4, 5.23, 16.19], [-6.26, 2.5, 16.21], [-1.58, 0.77, 16.87], [-3.86, 6.49, 17.09], [-5.89, 4.76, 17.75], [-4.04, 2.02, 17.77], [-4.94, 6.06, 18.33], [-1.62, 6.12, 18.49], [-1.79, 3.65, 18.64], [-6.1, 0.02, 18.71], [-6.26, 2.49, 18.86], [-2.95, 2.43, 19.02], [-3.84, 5.65, 19.58], [-2.0, 1.13, 19.6], [-4.02, 2.86, 20.26], [-6.31, 4.4, 20.48], [-1.63, 6.13, 21.14], [-6.49, 1.61, 21.16], [-0.68, 4.82, 21.71], [-4.05, 4.77, 21.9], [-4.25, 7.24, 21.99], [-1.85, 3.61, 22.06], [-2.01, 1.1, 22.27], [-5.41, 1.19, 22.4], [-6.29, 5.18, 22.98], [-4.5, 2.5, 23.04], [-6.51, 0.68, 23.58], [-2.19, 6.33, 23.83], [-4.19, 4.71, 24.89], [-2.2, 2.0, 24.5], [-3.18, 6.07, 25.21], [-6.63, 6.08, 25.24], [-6.76, 3.65, 25.67], [-4.37, 0.03, 25.52], [-4.52, 2.41, 25.59], [-1.23, 2.37, 25.87], [-2.05, 5.86, 26.41], [-0.16, 1.09, 26.27], [-2.51, 2.62, 26.94], [-9.62, 4.62, 6.99], [-11.97, 6.18, 7.66], [-10.06, 1.46, 7.58], [-10.93, 4.87, 8.02], [-7.66, 4.83, 8.4], [-7.78, 7.22, 8.44], [-12.11, 3.58, 8.21], [-12.22, 1.17, 8.75], [-8.95, 1.19, 8.78], [-9.99, 5.19, 9.44], [-7.93, 2.53, 9.18], [-9.98, 0.88, 10.12], [-12.35, 6.58, 10.4], [-7.68, 4.8, 10.93], [-12.53, 2.12, 10.98], [-6.74, 6.09, 11.58], [-10.13, 6.14, 11.67], [-10.28, 3.65, 11.91], [-7.89, 0.03, 11.99], [-8.07, 2.5, 12.07], [-11.45, 2.45, 12.26], [-12.36, 5.65, 12.8], [-10.51, 1.13, 12.82], [-12.54, 2.86, 13.48], [-8.12, 4.4, 13.7], [-10.15, 6.13, 14.36], [-8.3, 1.61, 14.39], [-9.2, 4.83, 14.94], [-12.59, 4.77, 15.1], [-12.75, 7.24, 15.25], [-10.36, 3.61, 15.33], [-10.52, 1.14, 15.47], [-7.21, 1.2, 15.63], [-8.1, 5.23, 16.19], [-12.96, 2.5, 16.21], [-8.28, 0.77, 16.87], [-10.57, 6.49, 17.09], [-12.6, 4.76, 17.75], [-10.75, 2.02, 17.77], [-11.65, 6.06, 18.33], [-8.33, 6.12, 18.49], [-8.49, 3.65, 18.64], [-12.81, 0.02, 18.71], [-12.97, 2.49, 18.86], [-9.65, 2.43, 19.02], [-10.55, 5.65, 19.58], [-8.7, 1.13, 19.6], [-10.73, 2.86, 20.26], [-13.01, 4.4, 20.48], [-8.34, 6.13, 21.14], [-13.2, 1.61, 21.16], [-7.39, 4.82, 21.71], [-10.76, 4.77, 21.9], [-10.96, 7.25, 21.99], [-8.55, 3.61, 22.06], [-8.72, 1.11, 22.28], [-12.12, 1.18, 22.4], [-13.0, 5.18, 22.97], [-11.22, 2.5, 23.04], [-13.23, 0.67, 23.56], [-8.88, 6.34, 23.83], [-10.93, 4.73, 24.85], [-8.91, 2.04, 24.5], [-9.89, 6.08, 25.2], [-13.32, 6.09, 25.23], [-0.08, 3.67, 25.63], [-11.06, 0.06, 25.51], [-11.24, 2.44, 25.6], [-7.95, 2.38, 25.89], [-8.78, 5.83, 26.4], [-6.95, 1.06, 26.29], [-9.24, 2.71, 26.94], [-9.87, 2.86, 46.75], [-7.88, 6.49, 46.75], [-5.52, 2.84, 46.7], [-10.03, 5.29, 44.98], [-7.71, 1.66, 44.98], [-7.87, 4.09, 43.21], [-9.86, 0.45, 43.21], [-5.52, 0.48, 43.26], [-7.65, 6.58, 39.78], [-5.63, 2.96, 39.79], [-3.29, 6.54, 39.75], [-7.79, 1.75, 38.03], [-5.48, 5.38, 38.01], [-5.63, 0.55, 36.25], [-7.64, 4.16, 36.24], [-9.99, 0.59, 36.28], [-5.4, 3.09, 32.89], [-3.41, 6.77, 32.93], [-7.83, 6.69, 32.79], [-5.55, 5.55, 31.17], [-3.22, 1.91, 31.11], [-3.42, 4.37, 29.4], [-5.38, 0.7, 29.33], [-7.64, 4.33, 29.37], [-3.16, 6.49, 46.75], [-1.18, 2.86, 46.75], [-12.23, 6.47, 46.7], [-3.32, 1.66, 44.98], [-1.0, 5.29, 44.98], [-1.17, 0.46, 43.21], [-3.16, 4.08, 43.21], [-12.23, 4.11, 43.26], [-0.94, 2.95, 39.78], [-12.34, 6.59, 39.79], [-10.0, 2.91, 39.75], [-1.08, 5.38, 38.03], [-12.19, 1.75, 38.01], [-12.34, 4.18, 36.25], [-0.93, 0.53, 36.24], [-3.28, 4.22, 36.28], [-12.08, 6.61, 32.78], [-10.1, 3.01, 32.76], [-0.98, 3.08, 32.76], [-12.28, 1.78, 31.02], [-9.92, 5.43, 31.0], [-10.15, 0.57, 29.22], [-12.05, 4.17, 29.11], [-1.1, 0.55, 29.47]], "largest_force_eV_per_A": 0.057}, "run_times": ["structure search with the learned potential PET-MAD and D3 (192 atoms): 576 s on 16 vCPUs (AMD EPYC).", "r²SCAN+rVV10 potentials and edges of a bulk crystal in our DFT code, 2 runs (8 to 24 atoms): 7 to 20 s each on 16 vCPUs (AMD EPYC).", "HSE06 band edges of a bulk crystal in our DFT code (24 atoms): 9 s on 60 vCPUs (AMD EPYC).", "HSE06 band edges of a bulk crystal in our DFT code (8 atoms): 19 s on 16 vCPUs (Intel Xeon).", "r²SCAN+rVV10 relaxation of a slab in our DFT code, 3 runs (48 to 192 atoms): 26 to 493 s each on 16 vCPUs (AMD EPYC).", "r²SCAN+rVV10 single point of a slab in our DFT code, 3 runs (48 to 192 atoms): 37 to 1,064 s each on 16 vCPUs (AMD EPYC, Intel Xeon)."]}